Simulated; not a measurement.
{"formula": "InTa6Cl18", "space_group": "R-3", "property": "magnetic ground state among collinear orders", "method": {"name": "r²SCAN", "program": "dft", "known_error": "On insulators without a U in our tests, it told rightly whether a magnet has a net moment or is an antiferromagnet in 124 of 135, missed measured ordered moments by 0.4 μB on average, and gave an order to 9 of 22 that really have none. Its competing phases and elements may have used any of our builds. Put on one zero, their energies agreed within 0.13 meV per atom in nine of ten, but about one magnetic run in fifty ended in another state."}, "notes": ["The moments are spins alone, and a site's is that within a sphere whose radius is about 0.4 of its atom's shortest bond.", "A label such as Cl2 counts that element's sites, in the structure's order.", "The values leave out spin–orbit coupling."], "caution": "Some of these results are doubtful; see the notes after them.", "values": {"magnetic_order": "antiferromagnetic", "kind_of_order_is_decided_in_this_method": true, "net_moment_μB_per_formula_unit": 0.0, "site_moments_μB": {"Ta": [0.06, -0.06], "Cl2": [0.02, -0.02], "Cl3": [0.02, -0.02]}, "list_of_orders": [{"order": "the ground state's order (spins opposed in none of the Ta–Ta pairs at 6.52 Å and all at 7.02 Å)", "energy_meV_per_magnetic_atom": -0.4}, {"order": "spins opposed in 2/3 of the Ta–Ta pairs at 6.52 Å and 2/3 at 7.02 Å", "energy_meV_per_magnetic_atom": -0.3}, {"order": "spins opposed in 2/3 of the Ta–Ta pairs at 6.52 Å and 1/3 at 7.02 Å", "energy_meV_per_magnetic_atom": -0.2}, {"order": "parallel spins", "energy_meV_per_magnetic_atom": 0}]}, "structure": {"cell": {"a": 9.3, "c": 25.055}, "sites": [["In", "3a", 0, 0, 0], ["Ta", "18f", 0.0461, 0.1991, 0.5475], ["Cl", "18f", 0.024, 0.2367, 0.9417], ["Cl", "18f", 0.0493, 0.2522, 0.1676], ["Cl", "18f", 0.0531, 0.2338, 0.3889]], "relaxed_in": "r²SCAN", "starting_structure": "a guess, made by putting other elements into another crystal's structure, and relaxing or resizing it with learned potentials"}, "ground_state": {"method": "r²SCAN", "program": "dft", "energy_above_hull_meV_per_atom": 2}, "notes_on_the_results": {"notes": ["By their coarse meshes of k-points, the list's energies can be several meV off.", "Spins are parallel out to 6.58 Å, and opposed in all of the Ta–Ta pairs at 7.02 Å and in all at 7.08 Å. Each spin is spread over several atoms or lies between them. The spin density's absolute value adds up to 1.15 μB per formula unit, and the moments within atomic spheres, without their signs, to 0.57. The state that counts as parallel spins has a net moment of 1.00 μB per formula unit.", "This is the lowest state found from six collinear starts. The list's distances and energies, per Ta, are from rougher runs with fewer k-points, on the structure relaxed from parallel spins. With the full k-points, and relaxed only where that promised a gain, this state lies 0.2 meV per Ta below parallel spins. Relaxing this order promised next to no gain, so its structure is the one to which the parallel start relaxed. The list leaves out the starts that lost their opposed spins, or that were compared only on other k-points. On the structure relaxed from parallel spins, this order lies 0.2 meV per Ta below them with the full k-points, and 0.2 below them with a finer mesh.", "The ground state's band edges weren't searched for again with spin–orbit coupling, so its gap with that may be too wide.", "In r²SCAN, a gap as narrow as this crystal's is often half the real one, or less."]}}